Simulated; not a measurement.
{"property": "segregation of a dopant, solute or vacancy to a planar fault", "host": "AlN", "host_structure": "wurtzite", "fault": "inversion domain boundary of the type IDB* on (1 0 -1 0)", "guest": "Y on a site of Al, neutral", "series": ["Guests on sites of Al at the inversion domain boundary of the type IDB* on (1 0 -1 0) in wurtzite AlN"], "definition": "A segregation energy is that of the cell with the guest at a site, less that with it at the reference, 9.0 Å from the fault's middle. A negative one means that the fault binds the guest. The two elements change places across the boundary, and one side is shifted by c/2, so that as built no like atoms bond. The record is for this charge alone, which needn't be the stable one.", "method": "r²SCAN, with plane waves and PAW, in a fixed periodic cell of 336 sites, in which the faults lie 19 Å apart and the guest 9.3 Å from its images. The learned potential PET-MAD, which knows no charge, relaxed 24 starts, with the guest or its neighbours pushed off each site. r²SCAN relaxed every atom, from each ideal site, shaken and without symmetry. The plane waves faded out smoothly about a cutoff of 510 eV, with Gaussian smearing of 0.01 eV, and energies are taken to zero width. The k-mesh was 2×2×1, shifted off Γ. The DFT code's search for lower electronic states ran on each final structure, and included magnetic ones. HSE06 and PBEsol repeated the main sites as single points on r²SCAN's structures, at 480 and 480 eV. The structures were scaled by 1.002 for PBEsol, which brings the pure host to that functional's own volume. There is no spin–orbit coupling, and no vibration or temperature. Neighbours are listed out to 2.30 Å, or to 1.22 times the nearest one's distance if that is more.", "known_errors": "No segregation energy has been checked against a measurement. Wider or longer cells moved ten guests' energies by 0.003 eV (3%) on average, and at most by 0.019. A search with about three times the starts, and harder shakes, changed one of 32 cases drawn at random by over 0.01 eV: an interstitial H, by 0.08. None of those guests had a lone pair.", "segregation_energy_on_the_site_nearest_the_fault's_middle_eV": {"r2SCAN": -0.055, "HSE06": -0.066, "PBEsol": -0.075}, "agreement": "The methods agree on the sign. They span 0.02, or 31% of their mean size.", "sites": [{"height_ang": -0.94, "segregation_energy_eV": {"r2SCAN": -0.055, "HSE06": -0.066, "PBEsol": -0.075}, "r2SCAN": {"without_the_guest": {"neighbours_ang": "2 N at 1.874, 1 N at 1.883, 1 N at 1.921", "bader_charge_e": 2.5}, "neighbours_ang": "2 N at 2.143, 1 N at 2.159, 1 N at 2.281", "move_off_the_site_ang": 0.25, "bader_charge_e": 1.98, "gap_on_a_mesh_that_misses_the_band_edges_eV": 5.03}}, {"height_ang": -1.8, "segregation_energy_eV": {"r2SCAN": 0.086, "HSE06": 0.076, "PBEsol": 0.067}, "r2SCAN": {"without_the_guest": {"neighbours_ang": "2 N at 1.871, 1 N at 1.890, 1 N at 1.896", "bader_charge_e": 2.51}, "neighbours_ang": "2 N at 2.132, 1 N at 2.173, 1 N at 2.199", "move_off_the_site_ang": 0.05, "bader_charge_e": 1.97, "gap_on_a_mesh_that_misses_the_band_edges_eV": 5.43}}, {"height_ang": -3.61, "segregation_energy_eV": {"r2SCAN": -0.032}, "r2SCAN": {"without_the_guest": {"neighbours_ang": "2 N at 1.887, 2 N at 1.895", "bader_charge_e": 2.5}, "neighbours_ang": "2 N at 2.151, 1 N at 2.174, 1 N at 2.203", "move_off_the_site_ang": 0.08, "bader_charge_e": 1.97, "gap_on_a_mesh_that_misses_the_band_edges_eV": 5.44}}, {"height_ang": -4.5, "segregation_energy_eV": {"r2SCAN": 0.005}, "r2SCAN": {"without_the_guest": {"neighbours_ang": "3 N at 1.888, 1 N at 1.901", "bader_charge_e": 2.5}, "neighbours_ang": "2 N at 2.151, 1 N at 2.164, 1 N at 2.206", "move_off_the_site_ang": 0.06, "bader_charge_e": 1.97, "gap_on_a_mesh_that_misses_the_band_edges_eV": 5.42}}, {"height_ang": -7.19, "segregation_energy_eV": {"r2SCAN": 0.001}, "r2SCAN": {"without_the_guest": {"neighbours_ang": "3 N at 1.888, 1 N at 1.900", "bader_charge_e": 2.5}, "neighbours_ang": "2 N at 2.152, 1 N at 2.163, 1 N at 2.205", "move_off_the_site_ang": 0.07, "bader_charge_e": 1.97, "gap_on_a_mesh_that_misses_the_band_edges_eV": 5.45}}, {"height_ang": 8.98, "role": "the reference", "stands_at_eV": 0.0, "r2SCAN": {"without_the_guest": {"neighbours_ang": "3 N at 1.888, 1 N at 1.900", "bader_charge_e": 2.5}, "neighbours_ang": "2 N at 2.152, 1 N at 2.163, 1 N at 2.205", "move_off_the_site_ang": 0.07, "bader_charge_e": 1.97, "gap_on_a_mesh_that_misses_the_band_edges_eV": 5.45}}], "relaxation_volume_at_the_reference_from_the_cell's_pressure_r2SCAN_ang3": 12.8, "clean_fault_r2SCAN": {"energy_mJ_per_m2": 245, "expansion_along_the_normal_ang": 0.029, "volume_for_each_site_ang3": 10.42}, "perfect_crystal_r2SCAN": {"space_group": "P6_3mc (186)", "unstrained_cell_to_which_the_indices_refer": {"a_ang": 3.107, "b_ang": 3.107, "c_ang": 4.979, "alpha": 90.0, "beta": 90.0, "gamma": 120.0}, "bulk_modulus_at_fixed_shape_and_sites_GPa": 211, "unstrained_gap_eV": 4.91}, "structures_r2SCAN": {"about": "The atoms are those nearest the guest, in Å from it, with z along the fault's normal.", "cell_ang": [[9.321, 0.0, 0.0], [0.0, 9.958, 0.0], [0.0, 0.0, 37.73]], "at_a_height_of_-0.94_ang": ["Y 0.000 0.000 0.000", "N -1.795 0.446 -1.083", "N 1.795 0.446 -1.083", "N 0.000 -0.236 2.146", "N 0.000 -2.281 0.027", "N 0.000 2.707 -0.055", "Al 0.000 -2.119 1.911", "Al -1.634 2.299 -0.984", "Al 1.634 2.299 -0.984", "Al 3.153 -0.249 -0.067", "Al -3.153 -0.249 -0.067", "Al -1.602 -0.241 -2.786", "Al 1.602 -0.241 -2.786", "Al -1.582 0.415 2.807", "Al 1.582 0.415 2.807", "Al -1.547 -2.766 -0.900", "Al 1.547 -2.766 -0.900", "Al 0.000 2.891 1.859"], "at_the_reference": ["Y 0.000 0.000 0.000", "N 1.767 -0.614 1.064", "N -1.767 -0.614 1.064", "N 0.000 -0.621 -2.072", "N 0.000 2.205 0.016", "N 0.000 -2.930 0.012", "Al 0.000 -2.476 -1.861", "Al 1.609 -2.472 0.959", "Al -1.609 -2.472 0.959", "Al 3.149 0.064 0.040", "Al -3.149 0.064 0.040", "Al -1.572 0.060 -2.765", "Al 1.572 0.060 -2.765", "Al 0.000 2.628 -1.805", "Al 1.569 2.629 0.933", "Al -1.569 2.629 0.933", "Al 1.601 0.061 2.778", "Al -1.601 0.061 2.778"]}, "run_times": ["r²SCAN relaxation of the perfect crystal, in the DFT code (4 atoms): 10 s on 8 vCPUs (AMD EPYC).", "a search of a boundary's structures on the learned potential PET-MAD (56 atoms): 50 s on 16 vCPUs (AMD EPYC).", "r²SCAN relaxation of a fault, with single points of it and of the perfect crystal, in the DFT code (56 atoms): 285 s on 16 vCPUs (AMD EPYC).", "a search of a guest's sites and forms on the learned potential PET-MAD (336 atoms): 193 s on 16 vCPUs (AMD EPYC).", "r²SCAN runs of the wide cell without a guest, in the DFT code, 2 runs (336 atoms): 24 to 100 s each on 16 vCPUs (AMD EPYC, Intel Xeon).", "r²SCAN relaxation and single point of a guest at one site, in the DFT code, 6 runs (336 atoms): 317 to 856 s each on 16 vCPUs (AMD EPYC, Intel Xeon).", "HSE06 single points on r²SCAN's structures, in the DFT code (336 atoms): 2,757 s on 32 vCPUs (AMD EPYC 9755).", "PBEsol search for the perfect crystal's volume, in the DFT code (4 atoms): 4 s on 8 vCPUs (AMD EPYC).", "PBEsol single points on r²SCAN's structures, in the DFT code, 3 runs (336 atoms): 92 to 282 s each on 16 vCPUs (AMD EPYC, Intel Xeon)."]}